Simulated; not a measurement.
{"series": "Single impacts of Ar on bare Cu(111), after adding 9.1 Cl per nm², along the normal, aimed at point 1 of an evenly scattered sequence", "what_changes": "the impact's energy", "about": "These values are gathered from the members' own records, and the series may have further members that aren't given here. A pair of members is compared in the methods that have both. The methods disagree on it if two put it in opposite orders, each by more than any stated margin, and it's otherwise too close to tell if one is within that margin. Signs are counted likewise. A percentage is null where the mean size is within the margin. Agreement between methods doesn't show that they're right.", "quantities": [{"quantity": "the share of its energy that the projectile takes away, in %", "methods_and_checks": ["Each value is from one trajectory of a neutral atom into a slab at rest, by Born–Oppenheimer dynamics in VASP in the functional that is named. It hasn't been checked against measurements. The periodic cells are small, which can change what leaves and the damage. Such cells were tested against much larger ones with Ar, on a learned potential. Where either cell lost an atom off its top, both lost as many in about 70%. The counts of broken bonds differed by 28% of their mean. Bonds are judged by distance."], "members": [{"member": "15 eV", "note": "In r²SCAN: The Ar is reflected, and keeps 1.39 eV (9.3% of its energy). Nothing else leaves within 543 fs. Its own record lists a doubt.", "r²SCAN": 9.3}, {"member": "25 eV", "note": "In r²SCAN: The Ar is reflected, and keeps 2.79 eV (11.2% of its energy). Nothing else leaves within 535 fs. Its own record lists a doubt.", "r²SCAN": 11.2}, {"member": "35 eV", "note": "In r²SCAN: The Ar is reflected, and keeps 4.39 eV (12.6% of its energy). Nothing else leaves within 235 fs. Its own record lists a doubt.", "r²SCAN": 12.6}, {"member": "50 eV", "note": "In r²SCAN: The Ar is reflected, and keeps 4.06 eV (8.1% of its energy). Knocked off the top: Cl and Cl. Its own record lists a doubt.", "r²SCAN": 8.1}]}, {"quantity": "the projectile's greatest depth beneath the host's highest atom, in Å", "methods_and_checks": ["Each value is from one trajectory of a neutral atom into a slab at rest, by Born–Oppenheimer dynamics in VASP in the functional that is named. It hasn't been checked against measurements."], "members": [{"member": "15 eV", "note": "Its own record lists a doubt.", "r²SCAN": -1.92}, {"member": "25 eV", "note": "Its own record lists a doubt.", "r²SCAN": -1.25}, {"member": "35 eV", "note": "Its own record lists a doubt.", "r²SCAN": -0.87}, {"member": "50 eV", "note": "Its own record lists a doubt.", "r²SCAN": -0.53}]}, {"quantity": "the greatest kinetic energy of any of the slab's atoms, in eV", "methods_and_checks": ["Each value is from one trajectory of a neutral atom into a slab at rest, by Born–Oppenheimer dynamics in VASP in the functional that is named. It hasn't been checked against measurements."], "members": [{"member": "15 eV", "note": "Its own record lists a doubt.", "r²SCAN": 5.68}, {"member": "25 eV", "note": "Its own record lists a doubt.", "r²SCAN": 9.32}, {"member": "35 eV", "note": "Its own record lists a doubt.", "r²SCAN": 12.8}, {"member": "50 eV", "note": "Its own record lists a doubt.", "r²SCAN": 17.72}]}, {"quantity": "the potential energy at the step with the greatest force on the projectile, in eV", "methods_and_checks": ["Single points in VASP on structures from one r²SCAN trajectory for each member, counted from the slab at rest and the projectile far away. All the methods share those structures, and what an impact leaves is partly chance, so their agreement doesn't make a jump between members a trend. No such energy has been checked against a measurement."], "members": [{"member": "15 eV", "note": "Its own record lists a doubt.", "r²SCAN": 6.4, "r²SCAN+rVV10": 6.23, "PBEsol": 5.8, "RPBE": 6.76}, {"member": "25 eV", "note": "Its own record lists a doubt.", "r²SCAN": 9.88, "r²SCAN+rVV10": 9.7, "PBEsol": 9.14, "RPBE": 10.22}, {"member": "35 eV", "note": "Its own record lists a doubt.", "r²SCAN": 13.01, "r²SCAN+rVV10": 12.83, "PBEsol": 12.19, "RPBE": 13.39}, {"member": "50 eV", "note": "Its own record lists a doubt.", "r²SCAN": 17.23, "r²SCAN+rVV10": 17.04, "PBEsol": 16.34, "RPBE": 17.66}], "agreement": {"margin": 0.2, "all methods": {"on_each_member's_sign": {"agree": 4, "disagree": 0}, "on_each_pair's_order": {"agree": 6, "disagree": 0}}, "r²SCAN+rVV10 against r²SCAN": {"on_each_member's_sign": {"agree": 4, "disagree": 0}, "on_each_pair's_order": {"agree": 6, "disagree": 0}, "mean_difference": -0.18, "mean_absolute_difference_as_percent_of_the_mean_size": 1.5, "mean_absolute_difference_in_changes_between_members_as_percent_of_their_mean_size": 0.2}, "PBEsol against r²SCAN": {"on_each_member's_sign": {"agree": 4, "disagree": 0}, "on_each_pair's_order": {"agree": 6, "disagree": 0}, "mean_difference": -0.763, "mean_absolute_difference_as_percent_of_the_mean_size": 6.6, "mean_absolute_difference_in_changes_between_members_as_percent_of_their_mean_size": 2.7}, "RPBE against r²SCAN": {"on_each_member's_sign": {"agree": 4, "disagree": 0}, "on_each_pair's_order": {"agree": 6, "disagree": 0}, "mean_difference": 0.377, "mean_absolute_difference_as_percent_of_the_mean_size": 3.2, "mean_absolute_difference_in_changes_between_members_as_percent_of_their_mean_size": 0.8}}}]}